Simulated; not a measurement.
{"film": "amorphous In–Ga–Zn oxide (In:Ga:Zn = 3:2:1)", "defect": "an oxygen vacancy", "series": "Oxygen vacancies in amorphous In–Ga–Zn oxide (In:Ga:Zn = 3:2:1), from site to site", "method": "Plane-wave PAW DFT in our DFT code, at the one k-point (¼, ¼, ¼) and at the film's own fixed lattice. r²SCAN found the structures, with the middle of a smooth cutoff at 330 eV in the searches and then at 540 eV. HSE06, DD-PBE0 and HISS are single points at those structures, at 510 eV. DD-PBE0 has 1/ε∞ = 0.267 of exact exchange, by the film's calculated ε∞, and HISS is a double range-separated hybrid. An even number of electrons was relaxed without spin, and then tested for a lower magnetic state in r²SCAN, but in the hybrids only at saddles with a narrow gap. \"HSE06, relaxed\" is no single point, but has each structure converged again in HSE06. At each charge DFT relaxed starting structures about the site, and for a full shell that stayed there a learned potential proposed more. The lowest form at the site was taken, which needn't be the lowest in the cell. Where hops were searched, it then settled, step by step, into any lower minimum that it reaches with its electrons kept, either over less than 0.2 eV or, if that minimum is no hop away, by a way no higher than its lowest hop. Values are for the settled form unless they say otherwise. A vacancy lies at that O site of the perfect film which is left over when all O are matched to those by the least movement, so it can move while trapped electrons stay on some of the same metals. An ionised one often settles at another site, and its main level then includes that move. Annealing, which wasn't done, would let an ionised one find lower sites and the glass close up further about it, and so raise its levels. A hop moves an O or H by over 1.5 Å to another site, or changes what an H is bonded to. It keeps any trapped electrons at every minimum and saddle on its way, and in r²SCAN has a barrier back of at least 0.15 eV. Its barrier is r²SCAN's highest saddle over the start, with no zero-point energy or correction for images. Where it has several, those within 0.1 eV of that one were tested too, and some lower ones, as where its prefactor is large. Its rate adds the waiting time over any of them that lengthens the wait by a quarter or more in some method. An untested one may still be the slowest. A rate is along that one way, and counts no time in any minimum but the start. A hop's end may fall further. A single hop may be undone, so these aren't the activation energies of diffusion. Climbing-image nudged elastic bands (NEBs) ran towards the likeliest neighbouring minima. A saddle was sought at each hump, and any that converged was relaxed down both sides, until saddles, or NEBs with no hump, joined the two ends, or a few rounds had run. The lowest hops found are given, with each sort of end in turn. Rates are from harmonic transition-state theory with quantum modes and no thermal expansion, times Skodje and Truhlar's tunnelling factor for a parabolic barrier. A prefactor is one saddle's rate divided by exp(−barrier/kT), so it includes the zero-point energy, which the barrier leaves out. Every method's rate has r²SCAN's prefactor, in which any other mode within 15 cm⁻¹ of zero counts as 15. The modes are the whole cell's, at the lower cutoff. Structures and charges are r²SCAN's. In, Ga and Zn count as bonded to O within 2.65, 2.35 and 2.5 Å, and to H within 2.45, 2.2 and 2.25. A bond to O is broken or made if it passes that by 0.15 Å on both sides. Coordinates are in Å from the O, the vacant site, the H or the middle of two H.", "film's_making": "The film is modelled by 8 cubic, periodic and stoichiometric cells of 174 atoms, with no surface and no hydrogen of their own. A learned potential cooled each from a melt, at 10 K/ps from 1,900 to 700 K, at no pressure. r²SCAN relaxed the cells to zero pressure, though a cube keeps a shear stress of about 1 GPa, and aged them: it put a vacancy (neutral, and +2) or a proton at each O, or a hydride beside each metal atom, relaxed, undid that and relaxed again, and kept any form that was over 0.04 eV lower with no O–O or metal–metal bond. A wider search can still find lower ones. A sputtered or ALD film isn't made so, and its structure may differ.", "known_errors": "At 34 sites r²SCAN's search was repeated with twice the effort and another seed. Of their 50 lowest barriers, 37 stayed within 0.05 eV. The rest moved by a median of 24%, and three several-fold, mostly as the defect began in another form. At the full cutoff and with opposite finite differences, 12 hops' r²SCAN prefactors moved by 0.08 of a decade (root mean square; 20%), but the harmonic approximation itself wasn't tested. Converged again in cells eight times as large, in r²SCAN at the lower cutoff, 61 barriers moved by 0.10 eV (root mean square; 12% of their mean), and most where the defect rearranges the film widely. Nine more had saddles whose filled level lay over r²SCAN's conduction edge or within 0.3 eV of it, and at least four of those ionised. Even with their electrons kept at the defect, the nine fell by 25% on average (17% in HSE06 at those structures), and two by over 75%. At the same structures, 31 r²SCAN barriers differed in VASP by 0.05 eV (root mean square; 6%). Against the RPA at the same structures, 36 barriers of defects with H were on average 12% lower in r²SCAN, and 7 to 8% in HSE06 and DD-PBE0, while HISS's scattered by 12%. For 24 of bare vacancies, the root mean square difference was 5% in HSE06 and DD-PBE0, 10% in r²SCAN and 14% in HISS. ", "lab_check": "We found no measured barrier or rate that is known to be this defect's, so these values are unchecked. Models of films' anneals and transistors' drift that were built on like calculations have missed their tests against measurements.", "cell": {"atoms": "In36 Ga24 Zn12 O102", "side_Å": 12.98, "film's_density_g/cm³": 6.15}, "site": "cell 5, site 117 (In2GaZn), an O that was chosen at random, apart from its cell's others", "charges": [{"charge": "+2", "start": {"vacant_O_site_in_the_perfect_film": {"its_metals_(and_how_many_O_each_has)": "Ga at 1.90 Å (5 O), Zn at 1.99 Å (5 O), In at 2.17 Å (5 O), In at 2.28 Å (6 O)", "Bader_charge_e": -1.3, "electron's_potential_energy_over_the_mean_at_O_eV": 0.07}}, "search": "14 relaxations at neighbouring places, 16 NEBs and 19 saddles, after pooling with another search in this cell", "hops": [{"hop": "the vacancy moves", "saddles_on_the_way": 3, "film's_change": {"furthest_move": "O by 2.91 Å", "move_over_0.5_Å": "9 O, 2 In, 1 Zn and 2 Ga", "bonds_broken": "7 In–O, 3 Ga–O and 1 Zn–O", "bonds_made": "5 In–O, 3 Ga–O and 1 Zn–O"}, "saddle": {"its_unstable_mode_moves_most": "O", "moving_O's_metals": "Zn at 1.86 Å (4 O), In at 1.98 Å (5 O), In at 2.12 Å (6 O)", "atoms_within_3.5_Å_of_the_moving_O_xyz": "O 0.00 0.00 0.00; Zn 0.51 -1.40 -1.10; In -0.64 0.65 1.76; In 0.57 1.74 -1.08; O 0.29 -0.02 -2.55; O 0.38 2.38 1.01; O 1.79 -2.34 0.12; O -0.96 -1.38 2.47; O -1.48 2.10 -1.83; O 0.99 0.62 3.10; Zn 2.27 1.64 1.89; In 0.66 -2.73 2.02", "imaginary_wavenumber_cm⁻¹": 97}, "end": {"metals_about_the_emptied_site": "In2GaZn"}, "end_over_the_start_eV": {"r²SCAN": 0.24, "HSE06": 0.07, "DD-PBE0": 0.05, "HISS": -0.22, "HSE06, relaxed": 0.06}, "barrier_eV": {"r²SCAN": 0.57, "HSE06": 0.36, "DD-PBE0": 0.34, "HISS": 0.06, "HSE06, relaxed": 0.35}, "barrier's_range_across_methods": {"eV": 0.51, "percent_of_their_mean": 152}, "zero-point_change_eV": 0.08, "other_saddles_that_slow_it": [{"over_r²SCAN's_highest_eV": {"r²SCAN": -0.04, "HSE06": 0.12, "DD-PBE0": 0.13, "HISS": 0.34}, "imaginary_wavenumber_cm⁻¹": 93, "zero-point_change_eV": 0.02, "prefactor_THz": {"100 °C": 3.3, "250 °C": 3.9, "400 °C": 4.1}}], "rates": {"100 °C": {"prefactor_THz": 0.62, "log10_of_the_rate_per_second": {"r²SCAN": 4.1, "HSE06": 6.0, "DD-PBE0": 6.1, "HISS": 7.2, "HSE06, relaxed": 6.1}, "range_in_decades": 3.1}, "250 °C": {"prefactor_THz": 1.0, "log10_of_the_rate_per_second": {"r²SCAN": 6.5, "HSE06": 7.9, "DD-PBE0": 8.0, "HISS": 8.8, "HSE06, relaxed": 7.9}, "range_in_decades": 2.3}, "400 °C": {"prefactor_THz": 1.2, "log10_of_the_rate_per_second": {"r²SCAN": 7.8, "HSE06": 8.9, "DD-PBE0": 9.0, "HISS": 9.7, "HSE06, relaxed": 8.9}, "range_in_decades": 1.9}}, "notes": ["Its rates count the other saddle given too, while the barrier and the prefactor beside them are those of r²SCAN's highest alone. A height over it is from single points at both saddles, as the search left them, with spin tested only at a narrow gap. Relaxed HSE06 takes HSE06's."]}, {"hop": "the vacancy moves", "saddles_on_the_way": 3, "film's_change": {"furthest_move": "O by 2.56 Å", "move_over_0.5_Å": "11 O, 1 In and 2 Ga", "bonds_broken": "8 In–O and 3 Ga–O", "bonds_made": "6 In–O, 3 Ga–O and 3 Zn–O"}, "saddle": {"its_unstable_mode_moves_most": "O", "moving_O's_metals": "Ga at 1.85 Å (4 O), In at 2.01 Å (5 O), Zn at 2.05 Å (5 O)", "atoms_within_3.5_Å_of_the_moving_O_xyz": "O 0.00 0.00 0.00; Ga 1.02 -1.25 -0.90; In 0.58 0.04 1.93; Zn -0.14 1.62 -1.25; O -0.38 0.02 -2.43; O 1.82 -1.70 0.82; Ga -2.27 0.81 1.15; O -1.70 2.30 -0.13; O -0.96 1.48 2.34; O 1.24 2.77 -0.19; O 0.11 -2.72 -1.50; O -3.14 0.18 -0.46; In -2.43 -0.37 -2.39; O 2.46 0.72 2.33; O -2.77 -0.82 1.91", "imaginary_wavenumber_cm⁻¹": 56}, "end": {"metals_about_the_emptied_site": "In2Ga2"}, "end_over_the_start_eV": {"r²SCAN": 0.38, "HSE06": 0.19, "DD-PBE0": 0.17, "HISS": -0.04, "HSE06, relaxed": 0.17}, "barrier_eV": {"r²SCAN": 0.89, "HSE06": 0.67, "DD-PBE0": 0.65, "HISS": 0.47, "HSE06, relaxed": 0.65}, "barrier's_range_across_methods": {"eV": 0.42, "percent_of_their_mean": 63}, "zero-point_change_eV": 0.06, "rates": {"100 °C": {"prefactor_THz": 1.8, "log10_of_the_rate_per_second": {"r²SCAN": 0.3, "HSE06": 3.2, "DD-PBE0": 3.5, "HISS": 5.9, "HSE06, relaxed": 3.5}, "range_in_decades": 5.6}, "250 °C": {"prefactor_THz": 2.6, "log10_of_the_rate_per_second": {"r²SCAN": 3.9, "HSE06": 6.0, "DD-PBE0": 6.2, "HISS": 7.9, "HSE06, relaxed": 6.2}, "range_in_decades": 4.0}, "400 °C": {"prefactor_THz": 3.0, "log10_of_the_rate_per_second": {"r²SCAN": 5.9, "HSE06": 7.5, "DD-PBE0": 7.6, "HISS": 9.0, "HSE06, relaxed": 7.6}, "range_in_decades": 3.1}}}, {"hop": "the vacancy moves", "saddles_on_the_way": 3, "film's_change": {"furthest_move": "O by 1.87 Å", "move_over_0.5_Å": "11 O, 2 In and 1 Ga", "bonds_broken": "7 In–O, 3 Ga–O and 1 Zn–O", "bonds_made": "4 In–O, 3 Ga–O and 2 Zn–O"}, "saddle": {"its_unstable_mode_moves_most": "O", "moving_O's_metals": "In at 2.02 Å (5 O), In at 2.16 Å (6 O)", "atoms_within_3.5_Å_of_the_moving_O_xyz": "O 0.00 0.00 0.00; In 0.29 -1.48 1.35; In 1.08 1.74 -0.67; Zn -0.83 -0.24 -2.51; O -0.66 1.74 -1.91; Zn -0.60 1.41 2.36; O -0.16 2.70 0.85; In -2.38 1.52 -0.62; O -1.64 -2.39 1.00; O 0.67 -0.14 3.01; O -2.70 -0.26 -1.69; O 3.04 1.14 0.16; Zn -2.91 -1.49 -0.19; O -0.59 -2.30 -2.31", "imaginary_wavenumber_cm⁻¹": 93}, "end": {"metals_about_the_emptied_site": "In2Ga"}, "end_over_the_start_eV": {"r²SCAN": 1.39, "HSE06": 1.22, "DD-PBE0": 1.19, "HISS": 0.99, "HSE06, relaxed": 1.21}, "barrier_eV": {"r²SCAN": 1.57, "HSE06": 1.42, "DD-PBE0": 1.39, "HISS": 1.22, "HSE06, relaxed": 1.41}, "barrier's_range_across_methods": {"eV": 0.35, "percent_of_their_mean": 25}, "zero-point_change_eV": 0.05, "rates": {"100 °C": {"prefactor_THz": 3.4, "log10_of_the_rate_per_second": {"r²SCAN": -8.7, "HSE06": -6.6, "DD-PBE0": -6.3, "HISS": -4.0, "HSE06, relaxed": -6.5}, "range_in_decades": 4.8}, "250 °C": {"prefactor_THz": 5.0, "log10_of_the_rate_per_second": {"r²SCAN": -2.5, "HSE06": -0.9, "DD-PBE0": -0.7, "HISS": 0.9, "HSE06, relaxed": -0.9}, "range_in_decades": 3.4}, "400 °C": {"prefactor_THz": 5.8, "log10_of_the_rate_per_second": {"r²SCAN": 1.0, "HSE06": 2.2, "DD-PBE0": 2.3, "HISS": 3.6, "HSE06, relaxed": 2.2}, "range_in_decades": 2.6}}}]}, {"charge": "0", "start": {"vacant_O_site_in_the_perfect_film": {"its_metals_(and_how_many_O_each_has)": "Ga at 1.90 Å (5 O), Zn at 1.99 Å (5 O), In at 2.17 Å (5 O), In at 2.28 Å (6 O)", "Bader_charge_e": -1.3, "electron's_potential_energy_over_the_mean_at_O_eV": 0.07}, "trapped_electrons": {"of_the_highest_filled_level": "In with 3 O has 17% (and gains 0.59 e), Ga with 4 O has 15% (and gains 0.45 e)", "closest_of_those_metals": "In–Ga at 3.17 Å, against 3.93 in the perfect film"}}, "search": "15 relaxations at neighbouring places, 11 NEBs and 9 saddles", "ionising": "It can give electrons to the conduction band. In r²SCAN the lowest such way found has its top 0.00 eV over the start. That is only an upper bound, and has no rate, since the band lies well over its true edge at this k-point.", "hops": "None with a converged saddle and its electrons trapped all the way was found within about 3.5 eV, which doesn't show that there is none."}], "note_on_the_runs": "A run of rough relaxations has up to four, with the time of all and the steps of the longest.", "run_times": ["rough r²SCAN relaxations of a search, in our DFT code, 8 runs (173 atoms): 258 to 2,034 s each on 4 vCPUs (AMD EPYC, Intel Xeon).", "rough r²SCAN bands, with their saddles and descents, in our DFT code, 16 runs (173 atoms): 134 to 2,163 s each on 8 vCPUs (AMD EPYC, Intel Xeon).", "a rough r²SCAN saddle and its descents, in our DFT code, 3 runs (173 atoms): 258 to 494 s each on 4 vCPUs (AMD EPYC, AMD EPYC 9755).", "r²SCAN saddle search and single point, in our DFT code, 3 runs (173 atoms): 222 to 337 s each on 8 vCPUs (AMD EPYC).", "single points in HSE06, DD-PBE0, HISS, with the search for lower states, in our DFT code, 6 runs (173 atoms): 39 to 57 s each on one H100.", "HSE06 saddle search and single point, in our DFT code, 3 runs (173 atoms): 30 to 41 s each on one H100.", "r²SCAN relaxation and single point, in our DFT code, 4 runs (173 atoms): 178 to 685 s each on 8 vCPUs (AMD EPYC, Intel Xeon).", "HSE06 relaxation and single point, in our DFT code, 3 runs (173 atoms): 24 to 31 s each on one H100.", "the whole cell's rough r²SCAN force constants, by finite differences, in our DFT code, 6 runs (173 atoms): 189 to 228 s each on one H100.", "rough r²SCAN bands, with their saddles and descents, in our DFT code, 11 runs (173 atoms): 487 to 3,474 s each on 4 vCPUs (AMD EPYC, Intel Xeon).", "single points in r²SCAN, HSE06, DD-PBE0, HISS, with the search for lower states, in our DFT code, 4 runs (173 atoms): 42 to 54 s each on one H100."]}